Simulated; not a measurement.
{"material": "I4/mmm Pa(110) on I4₁/amd BaCu₂O₂(100)", "family": "metals on semiconductors and insulators", "design": {"substrate": "BaCu2O2", "film": "Pa", "fit": 1}, "method": "One abrupt interface between two stoichiometric slabs in vacuum, at 0 K, with the film strained to the substrate. Indices are on the axes of each space group's standard setting. Each crystal was relaxed beforehand in r²SCAN+rVV10 in VASP. The learned potential PET-MAD ranked its faces and endings, and with D3 chose the arrangement, and but for magnetic metals and some other magnets set the film's thinning and inner displacements and each slab's far face, which DFT holds as they are. r²SCAN+rVV10 in our DFT code (PAW, 480 eV, dipole correction) relaxed up to 6 Å on each side of the interface, and the same atoms of each slab alone, for up to three pairs of endings. The values are those of the pair with the highest work of separation less the cost of its two cuts, which is the potential's less what the bare slabs gain in DFT. Band edges are those of the unstrained bulk crystals in HSE06, plus any spin–orbit shift from r²SCAN in VASP, lined up by the atoms' potentials in each slab's middle, and followed to the interface along any field there.", "check_against_measurements": {"summary": "The barriers were compared with published measurements on 249 pairs, whatever face was measured and with a pair's two barriers related by its measured gap, and were 0.45 eV off for electrons and 0.53 for holes (root mean square), with the largest misses on wide gaps. Their differences between two substrates under one metal beat predicting none, though for electrons only narrowly without the gaps of over 5 eV, but those between two metals on one substrate didn't: they were 0.44 eV off against 0.38, though 70% of those measured at 0.2 eV or more had the right sign. The works were compared with those of 62 pairs, mostly from liquid drops on ceramics or glass and then raised by 28% (the median by which the solid metals' calculated surface energies exceed their liquids' measured surface tensions), and were 0.76 J/m² too high on average, most of all on nitrides, SiC and diamond, and their differences were worse than predicting none (1.04 against 0.54 J/m²). The dipole is unchecked. Where two metals' barriers were calculated to differ by 0.65 eV or more, the measured difference was typically a third of that, so a ranking of metals is the calculation's, and may not hold in real contacts. The 25 electron barriers that were calculated at 0.6 eV or less, with 1.5 eV or more for holes, were 0.5 eV too low on average. About a fifth of the library was added after this comparison: most of its magnets, ordered alloys and semimetals, every crystal of over 24 atoms, and those with Pr, Nd or a noble gas. Eleven electron barriers with those metals, seven of them Cr's, were then 0.77 eV off, or 0.43 without Cr on BN, which was 2.2 eV too low. Three more were stopped unfinished.", "properties": {"electron barrier": {"bar": "missed, with an error in a change of substrate of 0.63 eV, against a bar of 0.40 and 1.31 for predicting no change", "least_change_taken_as_resolved": "0.65 eV"}, "hole barrier": {"bar": "missed, with an error in a change of substrate of 0.80 eV, against a bar of 0.40 and 1.71 for predicting no change", "least_change_taken_as_resolved": "0.8 eV"}}, "failed": {"a barrier's change between two metals on one substrate": "an error of 0.44 eV, against a bar of 0.40 and 0.38 for predicting no change", "work of separation": "an error in a change of 1.04 J/m², against a bar of 0.45 and 0.54 for predicting no change"}}, "known_limit": "Against measurements of liquid metals on crystals with a gap, this method's works of separation did worse than predicting no change. They are those of ideal, clean faces, and can be many times the measured ones, above all on diamond, SiC and nitrides. Our DFT code often warns that a k-mesh, which is shifted off Γ, lacks the crystal's symmetry. For 107 bulk crystals with that warning, the HSE06 gaps were within 0.1 eV of VASP's. Its effect on the slabs is untested.", "warnings": ["Nothing tests how far the two crystals would react in time, or whether this interface could be grown. Other faces, endings or oxygen contents can give very different values."], "caution": "Some of these results are doubtful; see the notes after them.", "substrate": {"formula": "BaCu2O2", "space_group": "I4_1/amd", "lattice_lengths_A": [5.693, 5.693, 10.027], "face": "(100)", "cells_in_the_ending": 1, "outer_planes_before_relaxing": "Cu, Ba₂Cu₂O₄ at 1.4 Å, Cu₂ at 2.8 Å (the cut goes through a plane of Cu₂, and leaves it partly filled, with Cu)", "on_the_relaxed_bare_face": "each element's outermost atom lies at a depth of 0.0 Å for Cu, 0.3 Å for O and 0.3 Å for Ba", "hse06_gap_eV": 2.58, "r2scan_rvv10_gap_without_spin_orbit_coupling_eV": 1.58, "spin_orbit_coupling_included": true, "bare_ionisation_energy_eV": 4.38, "bare_electron_affinity_eV": 1.8}, "film": {"formula": "Pa", "space_group": "I4/mmm", "lattice_lengths_A": [3.911, 3.911, 3.18], "face": "(110)", "cells_in_the_ending": 1, "outer_planes_before_relaxing": "Pa, Pa at 2.8 Å", "note": "The lattice lengths are the unstrained crystal's, and the bare levels the strained film's.", "bare_work_function_eV": 3.6}, "fit": "6 cells of Pa(110) on 1 of BaCu₂O₂(100), with [1-13] along [010], in 57.1 Å² and 100 atoms; the film is strained by +4.8% and +3.2% in the plane and −3.9% along its normal", "values": {"electron_barrier_eV": 0.32, "hole_barrier_eV": 2.27, "work_of_separation_J_per_m2": 2.09, "shortest_distance_across_A": 2.19, "interface_dipole_eV": 1.49}, "standard_errors": {}, "definitions": {"electron_barrier_eV": "The substrate's conduction edge less the Fermi level.", "hole_barrier_eV": "The Fermi level less the substrate's valence edge.", "work_of_separation_J_per_m2": "The energy to part the interface into two relaxed slabs, with the film still strained.", "shortest_distance_across_A": "The shortest distance between an atom of the substrate and one of the film.", "interface_dipole_eV": "How far joining raises the film's levels against the substrate's, from where a common vacuum level puts them."}, "search": ["the learned potential PET-MAD, with D3's dispersion, relaxed 32 placings, and has a work of separation of 2.95 J/m² for this one", "BaCu₂O₂ ends, before relaxing and in one cell of its face, in Cu, Ba₂Cu₂O₄ at 1.4 Å, Cu₂ at 2.8 Å (the cut goes through a plane of Cu₂, and leaves it partly filled, with Cu)"], "other_endings": [], "bonding": "shortest distance across 2.19 Å (Pa–O, the film's atom first); contacts within 1.17 times their covalent radii and 0.7 Å of both atoms' shortest: Pa–O 8.8 per nm² at 2.19–2.30 Å, Pa–Cu 12.3 per nm² at 2.67–3.26 Å, Pa–Ba 1.8 per nm² at 3.60 Å", "structure": {"cell_A": [[5.693, 0.0, 0.0], [0.0, 10.027, 0.0], [0.0, 0.0, 44.8]], "symbols": "Cu Ba Ba Cu Cu O O O O Cu Cu Ba Ba Cu Cu O O O O Cu Cu Ba Ba Cu Cu O O O O Cu Cu Ba Ba Cu Cu O O O O Cu Cu Ba Ba Cu Cu O O O O Cu Cu Ba Ba Cu Cu O O O O Cu Cu Ba Ba Cu Cu O O O O Cu Pa Pa Pa Pa Pa Pa Pa Pa Pa Pa Pa Pa Pa Pa Pa Pa Pa Pa Pa Pa Pa Pa Pa Pa Pa Pa Pa Pa Pa Pa", "substrate_atoms": 70, "positions_from_the_learned_potential_A": [[0.0, 0.52, 6.83], [2.85, 2.36, 7.19], [0.0, 5.03, 7.21], [1.42, 8.66, 7.22], [4.26, 8.65, 7.23], [5.69, 2.37, 7.21], [2.84, 4.83, 7.37], [2.84, 9.77, 7.4], [5.69, 7.54, 7.37], [2.85, 6.01, 8.73], [5.69, 1.6, 8.94], [5.69, 7.49, 10.09], [2.85, 9.96, 10.11], [4.27, 3.7, 10.04], [1.41, 3.7, 10.04], [2.85, 7.3, 10.05], [5.69, 0.15, 10.13], [5.69, 4.87, 10.06], [2.84, 2.54, 10.05], [5.69, 1.25, 11.55], [2.85, 6.27, 11.55], [2.85, 2.51, 12.97], [5.69, 5.01, 12.97], [1.42, 8.77, 12.97], [4.27, 8.77, 12.97], [5.69, 2.4, 12.97], [2.85, 5.12, 12.97], [2.85, 9.92, 12.97], [0.0, 7.62, 12.97], [2.85, 6.27, 14.39], [0.0, 1.25, 14.39], [0.0, 7.52, 15.82], [2.85, 0.0, 15.82], [4.27, 3.76, 15.82], [1.42, 3.76, 15.82], [2.85, 7.42, 15.82], [0.0, 0.1, 15.82], [5.69, 4.91, 15.82], [2.85, 2.61, 15.82], [0.0, 1.25, 17.24], [2.85, 6.27, 17.24], [2.85, 2.51, 18.66], [0.0, 5.01, 18.66], [1.42, 8.77, 18.66], [4.27, 8.77, 18.66], [5.69, 2.4, 18.66], [2.85, 5.12, 18.66], [2.85, 9.92, 18.66], [0.0, 7.62, 18.66], [2.84, 6.2, 20.14], [0.0, 1.25, 20.09], [5.68, 7.62, 21.29], [2.84, 9.98, 21.66], [4.24, 3.92, 21.45], [1.46, 3.92, 21.45], [2.84, 7.37, 21.59], [0.03, 0.16, 21.58], [0.01, 5.05, 21.45], [2.85, 2.7, 21.42], [5.69, 1.47, 22.86], [2.92, 6.15, 22.94], [2.87, 2.67, 24.07], [0.11, 5.34, 24.18], [1.25, 0.51, 25.36], [4.77, 0.08, 24.82], [5.63, 2.94, 23.92], [2.97, 5.19, 24.52], [2.88, 9.7, 24.51], [1.58, 7.15, 26.02], [5.56, 2.46, 25.83], [3.97, 7.49, 37.97], [5.41, 8.3, 35.38], [4.01, 7.46, 32.77], [4.84, 9.11, 30.1], [5.49, 0.45, 27.76], [3.97, 0.8, 37.97], [5.41, 1.61, 35.38], [4.01, 0.78, 32.77], [5.18, 2.43, 30.16], [5.32, 4.31, 27.87], [1.12, 9.16, 37.97], [2.57, 9.97, 35.38], [1.16, 9.13, 32.77], [2.3, 0.46, 29.91], [2.43, 2.34, 27.75], [3.97, 4.14, 37.97], [5.41, 4.96, 35.38], [4.01, 4.12, 32.77], [4.87, 5.91, 30.09], [5.37, 7.55, 27.06], [1.12, 2.47, 37.97], [2.57, 3.28, 35.38], [1.16, 2.45, 32.77], [2.27, 4.05, 29.98], [2.95, 5.51, 26.69], [1.12, 5.82, 37.97], [2.57, 6.63, 35.38], [1.16, 5.79, 32.77], [1.95, 7.32, 29.77], [2.97, 8.9, 26.58]], "relaxed_positions_A": [[0.0, 0.52, 6.83], [2.85, 2.36, 7.19], [0.0, 5.03, 7.21], [1.42, 8.66, 7.22], [4.26, 8.65, 7.23], [5.69, 2.37, 7.21], [2.84, 4.83, 7.37], [2.84, 9.77, 7.4], [5.69, 7.54, 7.37], [2.85, 6.01, 8.73], [5.69, 1.6, 8.94], [5.69, 7.49, 10.09], [2.85, 9.96, 10.11], [4.27, 3.7, 10.04], [1.41, 3.7, 10.04], [2.85, 7.3, 10.05], [5.69, 0.15, 10.13], [5.69, 4.87, 10.06], [2.84, 2.54, 10.05], [5.69, 1.25, 11.55], [2.85, 6.27, 11.55], [2.85, 2.51, 12.97], [5.69, 5.01, 12.97], [1.42, 8.77, 12.97], [4.27, 8.77, 12.97], [5.69, 2.4, 12.97], [2.85, 5.12, 12.97], [2.85, 9.92, 12.97], [0.0, 7.62, 12.97], [2.85, 6.27, 14.39], [0.0, 1.25, 14.39], [0.0, 7.52, 15.82], [2.85, 0.0, 15.82], [4.27, 3.76, 15.82], [1.42, 3.76, 15.82], [2.85, 7.42, 15.82], [0.0, 0.1, 15.82], [5.69, 4.91, 15.82], [2.85, 2.61, 15.82], [0.0, 1.25, 17.24], [2.85, 6.27, 17.24], [2.85, 2.51, 18.66], [0.0, 5.01, 18.66], [1.42, 8.77, 18.66], [4.27, 8.77, 18.66], [5.69, 2.4, 18.66], [2.85, 5.12, 18.66], [2.85, 9.92, 18.66], [0.0, 7.62, 18.66], [2.85, 6.19, 20.15], [-0.01, 1.25, 20.08], [5.69, 7.6, 21.35], [2.83, 10.01, 21.67], [4.27, 3.89, 21.43], [1.43, 3.89, 21.44], [2.85, 7.35, 21.59], [-0.01, 0.15, 21.54], [0.0, 5.05, 21.4], [2.85, 2.7, 21.39], [5.69, 1.5, 22.8], [2.88, 6.25, 23.04], [2.88, 2.76, 24.07], [0.05, 5.46, 24.3], [1.15, 0.41, 25.03], [4.66, -0.02, 24.7], [5.69, 3.08, 23.72], [2.9, 5.31, 24.61], [2.81, 9.5, 24.39], [1.44, 7.01, 26.35], [5.62, 2.4, 25.56], [4.3, 7.4, 37.97], [5.74, 8.21, 35.38], [4.33, 7.37, 32.77], [5.19, 8.82, 30.09], [5.52, 0.5, 27.58], [4.3, 0.72, 37.97], [5.74, 1.53, 35.38], [4.33, 0.69, 32.77], [5.23, 2.1, 30.07], [5.25, 4.05, 27.77], [1.45, 9.07, 37.97], [2.89, 9.88, 35.38], [1.49, 9.05, 32.77], [2.47, 0.32, 29.9], [2.47, 2.16, 27.6], [4.3, 4.06, 37.97], [5.74, 4.87, 35.38], [4.33, 4.03, 32.77], [5.21, 5.56, 30.05], [5.27, 7.53, 27.5], [1.45, 2.39, 37.97], [2.89, 3.2, 35.38], [1.49, 2.36, 32.77], [2.4, 3.81, 29.95], [2.86, 5.39, 26.85], [1.45, 5.73, 37.97], [2.89, 6.54, 35.38], [1.49, 5.7, 32.77], [2.49, 7.14, 29.92], [2.76, 8.89, 26.5]], "largest_force_eV_per_A": 0.129}, "notes_on_the_results": {"warnings": ["The slab of BaCu₂O₂ carries a field, by which its levels are put 0.17 eV lower at the interface than in its middle. The values are less sure for that.", "BaCu₂O₂'s bare levels, and so the dipole, are those of its partly filled plane, and may be far from a real surface's. So may the line-up, where the crystals hardly bond.", "The joined cell has rearranged, moving an atom of O in BaCu₂O₂ by 2.5 Å and an atom of Pa in Pa by 2.7 Å, and another search could end elsewhere.", "The crystals have begun to react or mix, and the values include that. These atoms have lost at least half of their shortest bonds to their own crystal, and are bonded to the other: 2 Cu of BaCu₂O₂ (from O to Pa) and 1 O of BaCu₂O₂ (from Cu to Pa).", "Alone, the slab of BaCu₂O₂ has rearranged, moving an atom of Cu by 1.3 Å. Its bare levels are that slab's, and the work is measured against it.", "Relaxation hadn't settled in the joined cell (0.13 eV/Å)."]}, "run_times": ["structure search with the learned potential PET-MAD and D3 (100 atoms): 204 s on 16 vCPUs (Intel Xeon).", "r²SCAN+rVV10 potentials and edges of a bulk crystal in our DFT code (10 atoms): 6 s on 16 vCPUs (AMD EPYC).", "HSE06 band edges of a bulk crystal in our DFT code (10 atoms): 7 s on 16 vCPUs (AMD EPYC).", "r²SCAN+rVV10 relaxation of a slab in our DFT code, 4 runs (30 to 100 atoms): 579 to 4,160 s each on 16 vCPUs (AMD EPYC).", "r²SCAN+rVV10 single point of a slab in our DFT code, 2 runs (30 to 100 atoms): 268 to 2,806 s each on 16 vCPUs (AMD EPYC).", "r²SCAN+rVV10 relaxation of a slab in our DFT code (70 atoms): 71 s on 16 vCPUs (AMD EPYC).", "r²SCAN+rVV10 single point of a slab in our DFT code (70 atoms): 121 s on 16 vCPUs (Intel Xeon)."]}